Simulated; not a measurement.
{"series": "Ordered monolayers: R–COOH → RCOO* + ½ H₂; bare Ru(0001); 2.65 molecules per nm²", "what_changes": "the tail", "about": "These values are gathered from the members' own records, and the series may have further members that aren't given here. A pair of members is compared in the methods that have both. The methods disagree on it if two put it in opposite orders, each by more than any stated margin, and it's otherwise too close to tell if one is within that margin. Signs are counted likewise. A percentage is null where the mean size is within the margin. Agreement between methods doesn't show that they're right.", "quantities": [{"quantity": "the energy of the equation, per molecule, in eV", "methods_and_checks": ["Plane-wave PAW DFT in VASP 6.6.1, at 0 K with no vibrations. rev-vdW-DF2 relaxed the structures, and r²SCAN+rVV10, optB88-vdW and BEEF-vdW are single points on those. These calculations missed our marks against measured monolayers, as their changes of work function are off by 69 to 87%, mostly too negative, and their energies are unchecked. A second, harder search of 55 random layers found a packing over 0.1 eV lower for 3 of them, by up to 0.3 eV (16%). It moved their changes of work function, which depend strongly on the packing, by about 0.14 eV (12%) on average, and by up to 1.6 eV."], "members": [{"member": "R = 1H,1H,2H,2H-perfluorohexyl", "rev-vdW-DF2": -1.7, "r²SCAN+rVV10": -1.95, "optB88-vdW": -1.99, "BEEF-vdW": -1.44}, {"member": "R = pentafluorophenyl", "note": "A ring has leant over, and binds the metal through its own carbons, so its values are unlike an upright layer's, which in BEEF-vdW is often the lower.", "rev-vdW-DF2": -2.25, "r²SCAN+rVV10": -2.6, "optB88-vdW": -2.25, "BEEF-vdW": -1.33}, {"member": "R = 1H,1H,2H,2H-perfluorodecyl", "rev-vdW-DF2": -2.0, "r²SCAN+rVV10": -2.31, "optB88-vdW": -2.5, "BEEF-vdW": -1.89}], "agreement": {"margin": 0.1, "all methods": {"on_each_member's_sign": {"agree": 3, "disagree": 0}, "on_each_pair's_order": {"agree": 1, "disagree": 2}}, "r²SCAN+rVV10 against rev-vdW-DF2": {"on_each_member's_sign": {"agree": 3, "disagree": 0}, "on_each_pair's_order": {"agree": 3, "disagree": 0}, "mean_difference": -0.303, "mean_absolute_difference_as_percent_of_the_mean_size": 15.3, "mean_absolute_difference_in_changes_between_members_as_percent_of_their_mean_size": 18.2}, "optB88-vdW against rev-vdW-DF2": {"on_each_member's_sign": {"agree": 3, "disagree": 0}, "on_each_pair's_order": {"agree": 2, "disagree": 1}, "mean_difference": -0.263, "mean_absolute_difference_as_percent_of_the_mean_size": 13.3, "mean_absolute_difference_in_changes_between_members_as_percent_of_their_mean_size": 90.9}, "BEEF-vdW against rev-vdW-DF2": {"on_each_member's_sign": {"agree": 3, "disagree": 0}, "on_each_pair's_order": {"agree": 1, "disagree": 2}, "mean_difference": 0.43, "mean_absolute_difference_as_percent_of_the_mean_size": 21.7, "mean_absolute_difference_in_changes_between_members_as_percent_of_their_mean_size": 147.3}}}, {"quantity": "the change of work function, in eV", "methods_and_checks": ["Plane-wave PAW DFT in VASP 6.6.1, at 0 K with no vibrations. rev-vdW-DF2 relaxed the structures, and r²SCAN+rVV10, optB88-vdW and BEEF-vdW are single points on those. These calculations missed our marks against measured monolayers, as their changes of work function are off by 69 to 87%, mostly too negative, and their energies are unchecked. A second, harder search of 55 random layers found a packing over 0.1 eV lower for 3 of them, by up to 0.3 eV (16%). It moved their changes of work function, which depend strongly on the packing, by about 0.14 eV (12%) on average, and by up to 1.6 eV."], "members": [{"member": "R = 1H,1H,2H,2H-perfluorohexyl", "rev-vdW-DF2": -0.8, "r²SCAN+rVV10": -0.8, "optB88-vdW": -0.76, "BEEF-vdW": -0.65}, {"member": "R = pentafluorophenyl", "note": "A ring has leant over, and binds the metal through its own carbons, so its values are unlike an upright layer's, which in BEEF-vdW is often the lower.", "rev-vdW-DF2": 0.54, "r²SCAN+rVV10": 0.57, "optB88-vdW": 0.61, "BEEF-vdW": 0.78}, {"member": "R = 1H,1H,2H,2H-perfluorodecyl", "rev-vdW-DF2": -0.59, "r²SCAN+rVV10": -0.58, "optB88-vdW": -0.54, "BEEF-vdW": -0.43}], "agreement": {"margin": 0.3, "all methods": {"on_each_member's_sign": {"agree": 3, "disagree": 0}, "on_each_pair's_order": {"agree": 2, "disagree": 0, "too_close_to_tell": 1}}, "r²SCAN+rVV10 against rev-vdW-DF2": {"on_each_member's_sign": {"agree": 3, "disagree": 0}, "on_each_pair's_order": {"agree": 2, "disagree": 0, "too_close_to_tell": 1}, "mean_difference": 0.0133, "mean_absolute_difference_as_percent_of_the_mean_size": 2.1, "mean_absolute_difference_in_changes_between_members_as_percent_of_their_mean_size": 2.2}, "optB88-vdW against rev-vdW-DF2": {"on_each_member's_sign": {"agree": 3, "disagree": 0}, "on_each_pair's_order": {"agree": 2, "disagree": 0, "too_close_to_tell": 1}, "mean_difference": 0.0533, "mean_absolute_difference_as_percent_of_the_mean_size": 8.3, "mean_absolute_difference_in_changes_between_members_as_percent_of_their_mean_size": 2.2}, "BEEF-vdW against rev-vdW-DF2": {"on_each_member's_sign": {"agree": 3, "disagree": 0}, "on_each_pair's_order": {"agree": 2, "disagree": 0, "too_close_to_tell": 1}, "mean_difference": 0.183, "mean_absolute_difference_as_percent_of_the_mean_size": 28.5, "mean_absolute_difference_in_changes_between_members_as_percent_of_their_mean_size": 6.7}}}]}